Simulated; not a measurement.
{"material": "F-43m BN(110) on P-43m Cu₃NbS₄(110)", "family": "junctions of semiconductors and insulators", "design": {"substrate": "Cu3NbS4", "film": "BN F-43m", "fit": 1}, "method": "One abrupt interface between two stoichiometric slabs in vacuum, at 0 K, with the film strained to the substrate. Indices are on the axes of each space group's standard setting. Each crystal was relaxed beforehand in r²SCAN+rVV10 in VASP. The learned potential PET-MAD ranked its faces and endings, and with D3 chose the arrangement, and but for magnetic metals and some other magnets set the film's thinning and inner displacements and each slab's far face, which DFT holds as they are. r²SCAN+rVV10 in our DFT code (PAW, 480 eV, dipole correction) relaxed up to 6 Å on each side of the interface, and the same atoms of each slab alone, for up to three pairs of endings. The values are those of the pair with the highest work of separation less the cost of its two cuts, which is the potential's less what the bare slabs gain in DFT. Band edges are those of the unstrained bulk crystals in HSE06, plus any spin–orbit shift from r²SCAN in VASP, lined up by the atoms' potentials in each slab's middle, and followed to the interface along any field there.", "check_against_measurements": {"summary": "The valence offsets were compared with published measurements on 103 pairs, whatever face was measured, and the conduction offsets on 40, many of them derived from measured gaps. They were 0.91 and 0.93 eV off (root mean square). Half of the valence offsets were within 0.38 eV, but 19 missed by over 1 eV, and the worst by 3.9 eV. Sorted afterwards, those with a face that is said to be made neutral by a partly filled plane, or with a warning of a field, did no better than predicting no change, and those with a gap of over 6 eV were about 1.2 eV off. The work and the dipole are unchecked. About a fifth of the library was added after this comparison: most of its magnets, ordered alloys and semimetals, every crystal of over 24 atoms, and those with Pr, Nd or a noble gas.", "properties": {"valence offset": {"bar": "missed, with a mean error in a change of 0.92 eV, against a bar of 0.35 and 1.76 for predicting no change", "least_change_taken_as_resolved": "0.95 eV"}, "conduction offset": {"bar": "missed, with a mean error in a change of 0.70 eV, against a bar of 0.35 and 1.42 for predicting no change", "least_change_taken_as_resolved": "0.95 eV"}}}, "known_limit": "Our DFT code often warns that a k-mesh, which is shifted off Γ, lacks the crystal's symmetry. For 107 bulk crystals with that warning, the HSE06 gaps were within 0.1 eV of VASP's. Its effect on the slabs is untested.", "warnings": ["Nothing tests how far the two crystals would react in time, or whether this interface could be grown. Other faces, endings or oxygen contents can give very different values."], "caution": "Some of these results are doubtful; see the notes after them.", "substrate": {"formula": "Cu3NbS4", "space_group": "P-43m", "lattice_lengths_A": [5.448, 5.448, 5.448], "face": "(110)", "cells_in_the_ending": 1, "outer_planes_before_relaxing": "CuS, CuNbS₂ at 1.9 Å (the cut goes through a plane of Cu₂S₂, and leaves it partly filled, with CuS)", "on_the_relaxed_bare_face": "each element's outermost atom lies at a depth of 0.0 Å for S, 0.4 Å for Cu and 1.8 Å for Nb", "hse06_gap_eV": 2.58, "r2scan_rvv10_gap_without_spin_orbit_coupling_eV": 1.81, "spin_orbit_coupling_included": true, "bare_ionisation_energy_eV": 5.66, "bare_electron_affinity_eV": 3.08}, "film": {"formula": "BN", "space_group": "F-43m", "lattice_lengths_A": [3.611, 3.611, 3.611], "face": "(110)", "cells_in_the_ending": 1, "outer_planes_before_relaxing": "BN, BN at 1.3 Å, BN at 2.6 Å", "on_the_relaxed_bare_face": "each element's outermost atom lies at a depth of 0.0 Å for N and 0.2 Å for B", "note": "The lattice lengths are the unstrained crystal's, and the bare levels the strained film's.", "hse06_gap_eV": 5.79, "r2scan_rvv10_gap_without_spin_orbit_coupling_eV": 4.96, "spin_orbit_coupling_included": false, "bare_ionisation_energy_eV": 7.97, "bare_electron_affinity_eV": 2.18}, "fit": "9 cells of BN(110) on 2 of Cu₃NbS₄(110), with [1-1-4] along [1-10], in 83.9 Å² and 278 atoms; the film is strained by +0.6% and +0.6% in the plane and +0.0% along its normal", "values": {"valence_offset_eV": -1.64, "conduction_offset_eV": 1.58, "work_of_separation_J_per_m2": 0.59, "shortest_distance_across_A": 1.92, "interface_dipole_eV": 0.67, "alignment": "straddling (type I), with the lower conduction edge in Cu₃NbS₄ and the higher valence edge in Cu₃NbS₄"}, "standard_errors": {}, "definitions": {"valence_offset_eV": "The film's valence edge less the substrate's.", "conduction_offset_eV": "The film's conduction edge less the substrate's.", "work_of_separation_J_per_m2": "The energy to part the interface into two relaxed slabs, with the film still strained.", "shortest_distance_across_A": "The shortest distance between an atom of the substrate and one of the film.", "interface_dipole_eV": "How far joining raises the film's levels against the substrate's, from where a common vacuum level puts them."}, "search": ["the learned potential PET-MAD, with D3's dispersion, relaxed 32 placings, and has a work of separation of 0.69 J/m² for this one", "Cu₃NbS₄ ends, before relaxing and in one cell of its face, in CuS, CuNbS₂ at 1.9 Å (the cut goes through a plane of Cu₂S₂, and leaves it partly filled, with CuS)", "BN ends, before relaxing and in one cell of its face, in BN, BN at 1.3 Å, BN at 2.6 Å"], "other_endings": [], "bonding": "shortest distance across 1.92 Å (N–Cu, the film's atom first); contacts within 1.17 times their covalent radii and 0.7 Å of both atoms' shortest: N–Cu 2.4 per nm² at 1.92–2.17 Å, B–S 2.4 per nm² at 2.02–2.19 Å", "structure": {"cell_A": [[0.0, 7.704, 0.0], [-10.896, 0.0, 0.0], [0.0, 0.0, 48.0]], "symbols": "Cu S Cu Nb S S S Cu Cu S Cu Nb S S S Cu Cu S Cu Nb S S S Cu Cu S Cu Nb S S S Cu Cu S Cu Nb S S S Cu Cu S Cu Nb S S S Cu Cu S Cu Nb S S S Cu Cu S Cu Nb S S S Cu Cu S Cu Nb S S S Cu Cu S Cu Nb S S S Cu B N B N B N B N B N B N B N B N B N B N B N B N B N B N B N B N B N B N B N B N B N B N B N B N B N B N B N B N B N B N B N B N B N B N B N B N B N B N B N B N B N B N B N B N B N B N B N B N B N B N B N B N B N B N B N B N B N B N B N B N B N B N B N B N B N B N B N B N B N B N B N B N B N B N B N B N B N B N B N B N B N B N B N B N B N B N B N B N B N B N B N B N B N B N B N B N B N B N B N", "substrate_atoms": 80, "positions_from_the_learned_potential_A": [[-2.48, 5.98, 7.66], [-1.27, 4.19, 7.22], [-5.44, 3.94, 9.14], [-2.71, 3.85, 9.04], [-4.05, 5.81, 9.22], [-4.09, 2.04, 9.11], [-1.41, 3.81, 10.96], [-2.78, 1.93, 11.01], [-2.68, 5.74, 11.07], [-1.39, 0.0, 11.08], [-5.45, 0.0, 12.96], [-2.72, 0.0, 12.96], [-4.06, 1.89, 12.96], [-4.06, 5.82, 12.96], [-1.39, 0.0, 14.85], [-2.72, 5.78, 14.89], [-2.72, 1.93, 14.89], [-1.39, 3.85, 14.93], [-5.45, 3.85, 16.81], [-2.72, 3.85, 16.81], [-4.06, 5.74, 16.81], [-4.06, 1.96, 16.81], [-1.39, 3.85, 18.7], [-2.72, 1.93, 18.74], [-2.72, 5.78, 18.74], [-1.39, 0.0, 18.78], [-5.45, 0.0, 20.67], [-2.72, 0.0, 20.67], [-4.06, 1.89, 20.67], [-4.06, 5.82, 20.67], [-1.44, 0.03, 22.58], [-2.94, 5.88, 22.72], [-2.77, 1.99, 22.71], [-1.58, 4.01, 22.7], [-5.38, 3.68, 24.57], [-2.65, 4.06, 24.75], [-4.18, 5.83, 24.71], [-3.78, 2.06, 24.8], [-0.98, 4.85, 26.2], [-2.59, 6.43, 26.31], [-7.93, 5.98, 7.66], [-6.72, 4.19, 7.22], [-10.88, 3.94, 9.14], [-8.16, 3.85, 9.04], [-9.5, 5.81, 9.22], [-9.54, 2.04, 9.11], [-6.86, 3.81, 10.96], [-8.23, 1.93, 11.01], [-8.13, 5.74, 11.07], [-6.84, 0.0, 11.08], [0.0, 0.0, 12.96], [-8.17, 0.0, 12.96], [-9.51, 1.89, 12.96], [-9.51, 5.82, 12.96], [-6.84, 0.0, 14.85], [-8.17, 5.78, 14.89], [-8.17, 1.93, 14.89], [-6.84, 3.85, 14.93], [0.0, 3.85, 16.81], [-8.17, 3.85, 16.81], [-9.51, 5.74, 16.81], [-9.51, 1.96, 16.81], [-6.84, 3.85, 18.7], [-8.17, 1.93, 18.74], [-8.17, 5.78, 18.74], [-6.84, 0.0, 18.78], [0.0, 0.0, 20.67], [-8.17, 0.0, 20.67], [-9.51, 1.89, 20.67], [-9.51, 5.82, 20.67], [-6.79, 0.0, 22.53], [-7.95, 5.69, 22.5], [-8.14, 1.91, 22.47], [-6.69, 3.74, 22.6], [-10.83, 4.09, 24.26], [-8.19, 3.66, 24.37], [-9.23, 5.77, 24.42], [-9.74, 2.04, 24.17], [-6.94, 3.37, 26.26], [-8.14, 5.32, 26.3], [-9.92, 3.23, 40.56], [-0.45, 3.04, 40.78], [-0.78, 2.12, 39.57], [-10.76, 0.86, 39.55], [-0.17, 7.69, 38.23], [-0.47, 2.98, 38.24], [-0.78, 2.13, 36.98], [-10.76, 0.84, 36.98], [-9.86, 3.41, 35.7], [-0.47, 2.98, 35.7], [-0.78, 2.13, 34.42], [-10.76, 0.84, 34.42], [-0.17, 7.69, 33.15], [-0.47, 2.98, 33.15], [-0.78, 2.13, 31.87], [-10.76, 0.84, 31.87], [-0.16, 7.68, 30.62], [-0.47, 2.98, 30.61], [-0.78, 2.13, 29.3], [-10.77, 0.85, 29.31], [-0.23, 7.54, 28.28], [-0.45, 2.97, 28.09], [-1.45, 4.09, 40.56], [-2.87, 3.9, 40.78], [-3.2, 2.98, 39.57], [-2.28, 1.72, 39.55], [-2.59, 0.84, 38.23], [-2.9, 3.84, 38.24], [-3.2, 2.98, 36.98], [-2.29, 1.7, 36.98], [-1.38, 4.27, 35.7], [-2.89, 3.84, 35.7], [-3.2, 2.98, 34.42], [-2.29, 1.7, 34.42], [-2.59, 0.84, 33.15], [-2.89, 3.84, 33.15], [-3.2, 2.98, 31.87], [-2.29, 1.7, 31.87], [-2.59, 0.84, 30.62], [-2.89, 3.84, 30.6], [-3.21, 2.99, 29.28], [-2.29, 1.72, 29.3], [-2.66, 0.71, 28.29], [-2.91, 3.86, 28.06], [-0.24, 7.51, 40.56], [-1.66, 7.32, 40.78], [-1.99, 6.4, 39.57], [-1.07, 5.14, 39.55], [-1.38, 4.26, 38.23], [-1.68, 7.26, 38.24], [-1.99, 6.41, 36.98], [-1.08, 5.12, 36.98], [-0.17, 7.69, 35.7], [-1.68, 7.26, 35.7], [-1.99, 6.41, 34.42], [-1.08, 5.12, 34.42], [-1.38, 4.27, 33.15], [-1.68, 7.26, 33.15], [-1.99, 6.41, 31.87], [-1.08, 5.12, 31.87], [-1.38, 4.26, 30.59], [-1.68, 7.26, 30.6], [-1.97, 6.38, 29.3], [-1.07, 5.13, 29.28], [-1.41, 4.12, 28.04], [-1.68, 7.35, 27.99], [-3.87, 4.94, 40.56], [-5.3, 4.75, 40.78], [-5.62, 3.83, 39.57], [-4.7, 2.58, 39.55], [-5.01, 1.69, 38.23], [-5.32, 4.69, 38.24], [-5.62, 3.84, 36.98], [-4.71, 2.55, 36.98], [-3.8, 5.12, 35.7], [-5.32, 4.69, 35.7], [-5.62, 3.84, 34.42], [-4.71, 2.55, 34.42], [-5.01, 1.7, 33.15], [-5.32, 4.69, 33.15], [-5.62, 3.84, 31.87], [-4.71, 2.55, 31.87], [-5.01, 1.71, 30.62], [-5.31, 4.69, 30.61], [-5.64, 3.84, 29.29], [-4.72, 2.58, 29.28], [-5.09, 1.51, 28.28], [-5.29, 4.8, 28.09], [-2.66, 0.66, 40.56], [-4.09, 0.47, 40.78], [-4.41, 7.26, 39.57], [-3.49, 6.0, 39.55], [-3.8, 5.12, 38.23], [-4.11, 0.41, 38.24], [-4.41, 7.26, 36.98], [-3.5, 5.98, 36.98], [-2.59, 0.84, 35.7], [-4.11, 0.41, 35.7], [-4.41, 7.26, 34.42], [-3.5, 5.98, 34.42], [-3.8, 5.12, 33.15], [-4.11, 0.41, 33.15], [-4.41, 7.26, 31.87], [-3.5, 5.98, 31.87], [-3.8, 5.11, 30.62], [-4.1, 0.42, 30.61], [-4.4, 7.26, 29.31], [-3.48, 6.0, 29.3], [-3.85, 4.94, 28.27], [-4.07, 0.46, 28.06], [-6.29, 5.8, 40.56], [-7.72, 5.61, 40.78], [-8.04, 4.69, 39.57], [-7.12, 3.43, 39.55], [-7.44, 2.55, 38.23], [-7.74, 5.55, 38.24], [-8.04, 4.69, 36.98], [-7.13, 3.41, 36.98], [-6.22, 5.98, 35.7], [-7.74, 5.55, 35.7], [-8.04, 4.69, 34.42], [-7.13, 3.41, 34.42], [-7.43, 2.55, 33.15], [-7.74, 5.55, 33.15], [-8.04, 4.69, 31.87], [-7.13, 3.41, 31.87], [-7.44, 2.56, 30.6], [-7.73, 5.55, 30.6], [-8.04, 4.68, 29.31], [-7.13, 3.43, 29.28], [-7.47, 2.43, 28.09], [-7.7, 5.68, 28.11], [-5.08, 1.52, 40.56], [-6.51, 1.33, 40.78], [-6.83, 0.41, 39.57], [-5.91, 6.86, 39.55], [-6.22, 5.97, 38.23], [-6.53, 1.27, 38.24], [-6.83, 0.41, 36.98], [-5.92, 6.83, 36.98], [-5.01, 1.7, 35.7], [-6.53, 1.27, 35.7], [-6.83, 0.41, 34.42], [-5.92, 6.83, 34.42], [-6.22, 5.98, 33.15], [-6.53, 1.27, 33.15], [-6.83, 0.41, 31.87], [-5.92, 6.83, 31.87], [-6.22, 5.97, 30.64], [-6.52, 1.28, 30.61], [-6.82, 0.43, 29.3], [-5.9, 6.87, 29.33], [-6.25, 5.85, 28.32], [-6.5, 1.28, 28.07], [-8.71, 6.66, 40.56], [-10.14, 6.47, 40.78], [-10.46, 5.55, 39.57], [-9.55, 4.29, 39.55], [-9.86, 3.41, 38.23], [-10.16, 6.41, 38.24], [-10.46, 5.55, 36.98], [-9.55, 4.27, 36.98], [-8.65, 6.83, 35.7], [-10.16, 6.41, 35.7], [-10.46, 5.55, 34.42], [-9.55, 4.27, 34.42], [-9.86, 3.41, 33.15], [-10.16, 6.41, 33.15], [-10.46, 5.55, 31.87], [-9.55, 4.27, 31.87], [-9.86, 3.41, 30.62], [-10.16, 6.4, 30.6], [-10.47, 5.54, 29.28], [-9.55, 4.29, 29.27], [-9.93, 3.19, 28.26], [-10.12, 6.51, 28.07], [-7.5, 2.38, 40.56], [-8.93, 2.19, 40.78], [-9.25, 1.27, 39.57], [-8.34, 0.01, 39.55], [-8.65, 6.83, 38.23], [-8.95, 2.13, 38.24], [-9.25, 1.27, 36.98], [-8.34, 7.69, 36.98], [-7.43, 2.55, 35.7], [-8.95, 2.13, 35.7], [-9.25, 1.27, 34.42], [-8.34, 7.69, 34.42], [-8.65, 6.83, 33.15], [-8.95, 2.13, 33.15], [-9.25, 1.27, 31.87], [-8.34, 7.69, 31.87], [-8.65, 6.83, 30.63], [-8.95, 2.13, 30.61], [-9.24, 1.29, 29.29], [-8.33, 0.03, 29.33], [-8.71, 6.74, 28.33], [-8.93, 2.15, 28.07]], "relaxed_positions_A": [[-2.48, 5.98, 7.66], [-1.27, 4.19, 7.22], [-5.44, 3.94, 9.14], [-2.71, 3.85, 9.04], [-4.05, 5.81, 9.22], [-4.09, 2.04, 9.11], [-1.41, 3.81, 10.96], [-2.78, 1.93, 11.01], [-2.68, 5.74, 11.07], [-1.39, 0.0, 11.08], [-5.45, 0.0, 12.96], [-2.72, 0.0, 12.96], [-4.06, 1.89, 12.96], [-4.06, 5.82, 12.96], [-1.39, 0.0, 14.85], [-2.72, 5.78, 14.89], [-2.72, 1.93, 14.89], [-1.39, 3.85, 14.93], [-5.45, 3.85, 16.81], [-2.72, 3.85, 16.81], [-4.06, 5.74, 16.81], [-4.06, 1.96, 16.81], [-1.39, 3.85, 18.7], [-2.72, 1.93, 18.74], [-2.72, 5.78, 18.74], [-1.39, 0.0, 18.78], [-5.45, 0.0, 20.67], [-2.72, 0.0, 20.67], [-4.06, 1.89, 20.67], [-4.06, 5.82, 20.67], [-1.43, 0.05, 22.57], [-2.9, 5.87, 22.71], [-2.75, 2.01, 22.7], [-1.55, 4.01, 22.7], [-5.41, 3.69, 24.53], [-2.66, 4.06, 24.74], [-4.16, 5.86, 24.68], [-3.82, 2.07, 24.74], [-1.01, 4.87, 26.23], [-2.58, 6.45, 26.27], [-7.93, 5.98, 7.66], [-6.72, 4.19, 7.22], [-10.88, 3.94, 9.14], [-8.16, 3.85, 9.04], [-9.5, 5.81, 9.22], [-9.54, 2.04, 9.11], [-6.86, 3.81, 10.96], [-8.23, 1.93, 11.01], [-8.13, 5.74, 11.07], [-6.84, 0.0, 11.08], [0.0, 0.0, 12.96], [-8.17, 0.0, 12.96], [-9.51, 1.89, 12.96], [-9.51, 5.82, 12.96], [-6.84, 0.0, 14.85], [-8.17, 5.78, 14.89], [-8.17, 1.93, 14.89], [-6.84, 3.85, 14.93], [0.0, 3.85, 16.81], [-8.17, 3.85, 16.81], [-9.51, 5.74, 16.81], [-9.51, 1.96, 16.81], [-6.84, 3.85, 18.7], [-8.17, 1.93, 18.74], [-8.17, 5.78, 18.74], [-6.84, 0.0, 18.78], [0.0, 0.0, 20.67], [-8.17, 0.0, 20.67], [-9.51, 1.89, 20.67], [-9.51, 5.82, 20.67], [-6.79, -0.01, 22.53], [-7.97, 5.71, 22.52], [-8.16, 1.88, 22.5], [-6.7, 3.74, 22.57], [-10.84, 4.05, 24.32], [-8.19, 3.67, 24.36], [-9.25, 5.77, 24.44], [-9.73, 2.02, 24.22], [-6.94, 3.41, 26.25], [-8.14, 5.35, 26.3], [-9.95, 3.27, 40.61], [-0.48, 3.08, 40.82], [-0.81, 2.16, 39.61], [-10.79, 0.9, 39.59], [-0.2, 7.72, 38.27], [-0.5, 3.02, 38.28], [-0.8, 2.16, 37.02], [-10.79, 0.88, 37.02], [-9.88, 3.45, 35.74], [-0.5, 3.02, 35.74], [-0.8, 2.16, 34.47], [-10.79, 0.88, 34.47], [-0.2, 7.73, 33.19], [-0.5, 3.02, 33.19], [-0.8, 2.16, 31.91], [-10.79, 0.88, 31.91], [-0.2, 7.72, 30.65], [-0.51, 3.02, 30.65], [-0.81, 2.15, 29.33], [-10.8, 0.88, 29.35], [-0.26, 7.57, 28.3], [-0.48, 2.99, 28.13], [-1.48, 4.13, 40.61], [-2.9, 3.94, 40.82], [-3.23, 3.02, 39.61], [-2.31, 1.76, 39.59], [-2.62, 0.88, 38.27], [-2.92, 3.88, 38.28], [-3.23, 3.02, 37.02], [-2.32, 1.74, 37.02], [-1.41, 4.3, 35.74], [-2.92, 3.88, 35.74], [-3.23, 3.02, 34.47], [-2.32, 1.74, 34.47], [-2.62, 0.88, 33.19], [-2.92, 3.88, 33.19], [-3.23, 3.02, 31.91], [-2.32, 1.74, 31.91], [-2.63, 0.88, 30.66], [-2.93, 3.87, 30.64], [-3.24, 3.02, 29.31], [-2.32, 1.75, 29.35], [-2.7, 0.75, 28.31], [-2.94, 3.89, 28.1], [-0.26, 7.55, 40.61], [-1.69, 7.36, 40.82], [-2.02, 6.44, 39.61], [-1.1, 5.18, 39.59], [-1.41, 4.3, 38.27], [-1.71, 7.3, 38.28], [-2.02, 6.44, 37.02], [-1.11, 5.16, 37.02], [-0.2, 7.73, 35.74], [-1.71, 7.3, 35.74], [-2.02, 6.44, 34.47], [-1.11, 5.16, 34.47], [-1.41, 4.3, 33.19], [-1.71, 7.3, 33.19], [-2.02, 6.44, 31.91], [-1.11, 5.16, 31.91], [-1.41, 4.3, 30.62], [-1.71, 7.29, 30.63], [-2.01, 6.41, 29.32], [-1.1, 5.17, 29.31], [-1.44, 4.15, 28.07], [-1.72, 7.38, 28.03], [-3.9, 4.98, 40.61], [-5.32, 4.79, 40.82], [-5.65, 3.87, 39.61], [-4.73, 2.61, 39.59], [-5.04, 1.73, 38.27], [-5.35, 4.73, 38.28], [-5.65, 3.88, 37.02], [-4.74, 2.59, 37.02], [-3.83, 5.16, 35.74], [-5.34, 4.73, 35.74], [-5.65, 3.88, 34.47], [-4.74, 2.59, 34.47], [-5.04, 1.74, 33.19], [-5.34, 4.73, 33.19], [-5.65, 3.88, 31.91], [-4.74, 2.59, 31.91], [-5.05, 1.73, 30.65], [-5.35, 4.73, 30.65], [-5.66, 3.86, 29.32], [-4.75, 2.6, 29.33], [-5.12, 1.55, 28.3], [-5.33, 4.82, 28.13], [-2.69, 0.7, 40.61], [-4.11, 0.51, 40.82], [-4.44, 7.3, 39.61], [-3.52, 6.04, 39.59], [-3.83, 5.16, 38.27], [-4.14, 0.45, 38.28], [-4.44, 7.3, 37.02], [-3.53, 6.02, 37.02], [-2.62, 0.88, 35.74], [-4.13, 0.45, 35.74], [-4.44, 7.3, 34.47], [-3.53, 6.02, 34.47], [-3.83, 5.16, 33.19], [-4.13, 0.45, 33.19], [-4.44, 7.3, 31.91], [-3.53, 6.02, 31.91], [-3.83, 5.15, 30.66], [-4.13, 0.45, 30.65], [-4.43, 7.29, 29.33], [-3.51, 6.03, 29.33], [-3.89, 4.97, 28.3], [-4.11, 0.5, 28.1], [-6.32, 5.84, 40.61], [-7.75, 5.65, 40.82], [-8.07, 4.73, 39.61], [-7.15, 3.47, 39.59], [-7.46, 2.59, 38.27], [-7.77, 5.59, 38.28], [-8.07, 4.73, 37.02], [-7.16, 3.45, 37.02], [-6.25, 6.02, 35.74], [-7.77, 5.59, 35.74], [-8.07, 4.73, 34.47], [-7.16, 3.45, 34.47], [-7.46, 2.59, 33.19], [-7.77, 5.59, 33.19], [-8.07, 4.73, 31.91], [-7.16, 3.45, 31.91], [-7.47, 2.59, 30.63], [-7.77, 5.58, 30.64], [-8.08, 4.7, 29.33], [-7.16, 3.46, 29.32], [-7.5, 2.45, 28.13], [-7.74, 5.72, 28.13], [-5.11, 1.56, 40.61], [-6.54, 1.37, 40.82], [-6.86, 0.45, 39.61], [-5.94, 6.89, 39.59], [-6.25, 6.01, 38.27], [-6.56, 1.31, 38.28], [-6.86, 0.45, 37.02], [-5.95, 6.87, 37.02], [-5.04, 1.74, 35.74], [-6.56, 1.31, 35.74], [-6.86, 0.45, 34.47], [-5.95, 6.87, 34.47], [-6.25, 6.02, 33.19], [-6.56, 1.31, 33.19], [-6.86, 0.45, 31.91], [-5.95, 6.87, 31.91], [-6.25, 6.0, 30.67], [-6.56, 1.31, 30.65], [-6.85, 0.46, 29.33], [-5.93, 6.9, 29.37], [-6.27, 5.88, 28.35], [-6.53, 1.31, 28.12], [-8.74, 6.69, 40.61], [-10.17, 6.5, 40.82], [-10.49, 5.58, 39.61], [-9.58, 4.33, 39.59], [-9.89, 3.44, 38.27], [-10.19, 6.44, 38.28], [-10.49, 5.59, 37.02], [-9.58, 4.3, 37.02], [-8.67, 6.87, 35.74], [-10.19, 6.44, 35.74], [-10.49, 5.59, 34.47], [-9.58, 4.3, 34.47], [-9.88, 3.45, 33.19], [-10.19, 6.44, 33.19], [-10.49, 5.59, 31.91], [-9.58, 4.3, 31.91], [-9.89, 3.44, 30.65], [-10.19, 6.43, 30.64], [-10.5, 5.57, 29.3], [-9.58, 4.31, 29.31], [-9.96, 3.21, 28.29], [-10.16, 6.53, 28.11], [-7.53, 2.41, 40.61], [-8.96, 2.22, 40.82], [-9.28, 1.3, 39.61], [-8.36, 0.05, 39.59], [-8.68, 6.87, 38.27], [-8.98, 2.16, 38.28], [-9.28, 1.31, 37.02], [-8.37, 7.73, 37.02], [-7.46, 2.59, 35.74], [-8.98, 2.16, 35.74], [-9.28, 1.31, 34.47], [-8.37, 7.73, 34.47], [-8.67, 6.87, 33.19], [-8.98, 2.16, 33.19], [-9.28, 1.31, 31.91], [-8.37, 7.73, 31.91], [-8.68, 6.87, 30.66], [-8.98, 2.17, 30.64], [-9.28, 1.31, 29.32], [-8.36, 0.06, 29.37], [-8.75, 6.77, 28.35], [-8.97, 2.18, 28.1]], "largest_force_eV_per_A": 0.118}, "notes_on_the_results": {"warnings": ["Cu₃NbS₄'s bare levels, and so the dipole, are those of its partly filled plane, and may be far from a real surface's. So may the line-up, where the crystals hardly bond."]}, "run_times": ["structure search with the learned potential PET-MAD and D3 (278 atoms): 1,516 s on 16 vCPUs (AMD EPYC).", "r²SCAN+rVV10 potentials and edges of a bulk crystal in our DFT code, 2 runs (2 to 8 atoms): 5 to 8 s each on 16 vCPUs (AMD EPYC, Intel Xeon).", "HSE06 band edges of a bulk crystal in our DFT code, 2 runs (2 to 8 atoms): 6 to 28 s each on 16 vCPUs (AMD EPYC).", "r²SCAN+rVV10 relaxation of a slab in our DFT code, 4 runs (80 to 278 atoms): 56 to 2,193 s each on 16 vCPUs (Intel Xeon).", "r²SCAN+rVV10 single point of a slab in our DFT code, 3 runs (80 to 278 atoms): 83 to 313 s each on 16 vCPUs (Intel Xeon)."]}